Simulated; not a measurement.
{"series": "Adsorption of the β-diketones on bare CoSi₂(111), ending in a Si–Co–Si trilayer", "what_changes": "the end groups", "about": "These values are gathered from the members' own records, and the series may have further members that aren't given here. A pair of members is compared in the methods that have both. The methods disagree on it if two put it in opposite orders, each by more than any stated margin, and it's otherwise too close to tell if one is within that margin. Signs are counted likewise. A percentage is null where the mean size is within the margin. Agreement between methods doesn't show that they're right.", "quantities": [{"quantity": "adsorption energy, in eV", "methods_and_checks": ["Plane-wave PAW DFT, with one adsorbate in a periodic slab's cell. A learned potential proposed the poses, r²SCAN+rVV10 relaxed the best, and the other functionals took its lowest structure, which they relaxed again on metals and left as it was elsewhere, so another form may be lower in them. Each value is for the lowest structure found in which the adsorbate stays whole, counted from the clean slab and the free adsorbate, and is negative for binding. A member that reacted in every start, or in effect in its lowest structure, is missing. Reactions weren't searched for and no barrier was calculated, so a member with no remark on a lower product may be only metastable too. Members can also differ in their cell, as each one's coverage shows, and unlike surfaces in their slab's thickness and in how fully they're ended."], "members": [{"member": "Hacac", "note": "0.9 per nm²; O bonded to the surface's Si at 1.70 Å; its class is unchecked against measurements", "r²SCAN+rVV10": -1.26, "rev-vdW-DF2": -0.94, "vdW-DF2": 0.04}, {"member": "Htfac", "note": "0.9 per nm²; O bonded to the surface's Si at 1.72 Å; its class is unchecked against measurements; its own record has a doubt", "r²SCAN+rVV10": -1.71, "rev-vdW-DF2": -1.29, "vdW-DF2": -0.52}, {"member": "Hhfac", "note": "0.9 per nm²; O bonded to the surface's Si at 1.71 Å; its class is unchecked against measurements", "r²SCAN+rVV10": -1.58, "rev-vdW-DF2": -1.2, "vdW-DF2": -0.21}], "agreement": {"margin": 0.05, "all methods": {"on_each_member's_sign": {"agree": 2, "disagree": 0, "too_close_to_tell": 1}, "on_each_pair's_order": {"agree": 3, "disagree": 0}}, "rev-vdW-DF2 against r²SCAN+rVV10": {"on_each_member's_sign": {"agree": 3, "disagree": 0}, "on_each_pair's_order": {"agree": 3, "disagree": 0}, "mean_difference": 0.373, "mean_absolute_difference_as_percent_of_the_mean_size": 24.6, "mean_absolute_difference_in_changes_between_members_as_percent_of_their_mean_size": 22.2}, "vdW-DF2 against r²SCAN+rVV10": {"on_each_member's_sign": {"agree": 2, "disagree": 0, "too_close_to_tell": 1}, "on_each_pair's_order": {"agree": 3, "disagree": 0}, "mean_difference": 1.29, "mean_absolute_difference_as_percent_of_the_mean_size": 84.8, "mean_absolute_difference_in_changes_between_members_as_percent_of_their_mean_size": 40.0}}}]}